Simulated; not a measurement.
{"material": "P4/nmm Bi₂OS₂(001) on Pa-3 SrN₂O₆(100)", "family": "junctions of semiconductors and insulators", "design": {"substrate": "SrN2O6", "film": "Bi2OS2", "fit": 1}, "method": "One abrupt interface between two stoichiometric slabs in vacuum, at 0 K, with the film strained to the substrate. Indices are on the axes of each space group's standard setting. Each crystal was relaxed beforehand in r²SCAN+rVV10 in VASP. The learned potential PET-MAD ranked its faces and endings, and with D3 chose the arrangement, and but for magnetic metals and some other magnets set the film's thinning and inner displacements and each slab's far face, which DFT holds as they are. r²SCAN+rVV10 in our DFT code (PAW, 480 eV, dipole correction) relaxed up to 6 Å on each side of the interface, and the same atoms of each slab alone, for up to three pairs of endings. The values are those of the pair with the highest work of separation less the cost of its two cuts, which is the potential's less what the bare slabs gain in DFT. Band edges are those of the unstrained bulk crystals in HSE06, plus any spin–orbit shift, lined up by the atoms' potentials in each slab's middle, and followed to the interface along any field there. The spin–orbit shifts of Bi₂OS₂ are HSE06's own, on that build. They're how far the whole zone's edges move, against the mean potential, when the coupling is turned on. The spin–orbit shifts of SrN₂O₆ are from r²SCAN in VASP.", "check_against_measurements": {"summary": "The valence offsets were compared with published measurements on 103 pairs, whatever face was measured, and the conduction offsets on 40, many of them derived from measured gaps. They were 0.91 and 0.93 eV off (root mean square). Half of the valence offsets were within 0.38 eV, but 19 missed by over 1 eV, and the worst by 3.9 eV. Sorted afterwards, those with a face that is said to be made neutral by a partly filled plane, or with a warning of a field, did no better than predicting no change, and those with a gap of over 6 eV were about 1.2 eV off. The work and the dipole are unchecked. About a fifth of the library was added after this comparison: most of its magnets, ordered alloys and semimetals, every crystal of over 24 atoms, and those with Pr, Nd or a noble gas.", "properties": {"valence offset": {"bar": "missed, with a mean error in a change of 0.92 eV, against a bar of 0.35 and 1.76 for predicting no change", "least_change_taken_as_resolved": "0.95 eV"}, "conduction offset": {"bar": "missed, with a mean error in a change of 0.70 eV, against a bar of 0.35 and 1.42 for predicting no change", "least_change_taken_as_resolved": "0.95 eV"}}}, "warnings": ["Only those faces of SrN₂O₆ that have small cells were tried, so it may have one of lower energy.", "Nothing tests how far the two crystals would react in time, or whether this interface could be grown. Other faces, endings or oxygen contents can give very different values."], "caution": "Some of these results are doubtful; see the notes after them.", "substrate": {"formula": "SrN2O6", "space_group": "Pa-3", "lattice_lengths_A": [7.684, 7.684, 7.684], "face": "(100)", "cells_in_the_ending": 1, "outer_planes_before_relaxing": "O₄, N₂ at 0.5 Å, Sr₂O₂ at 1.7 Å, O₂ at 1.9 Å", "on_the_relaxed_bare_face": "each element's outermost atom lies at a depth of 0.0 Å for O, 0.6 Å for N and 1.9 Å for Sr", "hse06_gap_eV": 5.78, "r2scan_rvv10_gap_without_spin_orbit_coupling_eV": 4.31, "spin_orbit_coupling_included": true, "bare_ionisation_energy_eV": 9.63, "bare_electron_affinity_eV": 3.86}, "film": {"formula": "Bi2OS2", "space_group": "P4/nmm", "lattice_lengths_A": [3.951, 3.951, 13.92], "face": "(001)", "cells_in_the_ending": 1, "outer_planes_before_relaxing": "S, Bi at 0.4 Å, S at 2.9 Å", "on_the_relaxed_bare_face": "each element's outermost atom lies at a depth of 0.0 Å for S, 0.5 Å for Bi and 5.7 Å for O", "note": "The lattice lengths are the unstrained crystal's, and the bare levels the strained film's.", "hse06_gap_eV": 0.66, "r2scan_rvv10_gap_without_spin_orbit_coupling_eV": 1.16, "spin_orbit_coupling_included": true, "bare_ionisation_energy_eV": 5.52, "bare_electron_affinity_eV": 4.85}, "fit": "4 cells of Bi₂OS₂(001) on 1 of SrN₂O₆(100), with [010] along [010], in 59.0 Å² and 170 atoms; the film is strained by −2.8% and −2.8% in the plane and +2.7% along its normal", "values": {"valence_offset_eV": 4.33, "conduction_offset_eV": -0.79, "work_of_separation_J_per_m2": 0.22, "shortest_distance_across_A": 3.24, "interface_dipole_eV": 0.21, "alignment": "straddling (type I), with the lower conduction edge in Bi₂OS₂ and the higher valence edge in Bi₂OS₂"}, "standard_errors": {}, "definitions": {"valence_offset_eV": "The film's valence edge less the substrate's.", "conduction_offset_eV": "The film's conduction edge less the substrate's.", "work_of_separation_J_per_m2": "The energy to part the interface into two relaxed slabs, with the film still strained.", "shortest_distance_across_A": "The shortest distance between an atom of the substrate and one of the film.", "interface_dipole_eV": "How far joining raises the film's levels against the substrate's, from where a common vacuum level puts them."}, "search": ["the learned potential PET-MAD, with D3's dispersion, relaxed 32 placings, and has a work of separation of 0.29 J/m² for this one", "SrN₂O₆ ends, before relaxing and in one cell of its face, in O₄, N₂ at 0.5 Å, Sr₂O₂ at 1.7 Å, O₂ at 1.9 Å", "Bi₂OS₂ ends, before relaxing and in one cell of its face, in S, Bi at 0.4 Å, S at 2.9 Å"], "other_endings": [], "bonding": "shortest distance across 3.24 Å (S–O, the film's atom first); contacts within 1.17 times their covalent radii and 0.7 Å of both atoms' shortest: none", "structure": {"cell_A": [[7.684, 0.0, 0.0], [0.0, 7.684, 0.0], [0.0, 0.0, 60.48]], "symbols": "O O O O N N O O Sr Sr O O N N O O O O O O O O N N O O Sr Sr O O N N O O O O O O O O N N O O Sr Sr O O N N O O O O O O O O N N O O Sr Sr O O N N O O O O O O O O N N O O Sr Sr O O N N O O O O S Bi S Bi O O Bi S Bi S S Bi S Bi O O Bi S Bi S S Bi S Bi O O Bi S Bi S S Bi S Bi O O Bi S Bi S S Bi S Bi O O Bi S Bi S S Bi S Bi O O Bi S Bi S S Bi S Bi O O Bi S Bi S S Bi S Bi O O Bi S Bi S", "substrate_atoms": 90, "positions_from_the_learned_potential_A": [[5.63, 3.28, 6.65], [5.9, 7.11, 6.65], [7.39, 2.01, 6.88], [4.14, 5.86, 6.89], [5.25, 6.26, 7.26], [6.28, 2.42, 7.26], [5.74, 5.78, 8.35], [5.78, 1.94, 8.34], [7.62, 0.01, 8.59], [3.91, 3.85, 8.59], [2.25, 1.55, 8.56], [1.59, 5.4, 8.57], [2.69, 1.15, 9.66], [1.15, 4.99, 9.67], [0.22, 5.59, 10.23], [3.62, 1.75, 10.23], [1.66, 3.98, 10.21], [2.17, 0.14, 10.21], [5.99, 0.17, 10.7], [5.53, 4.0, 10.7], [4.03, 5.57, 10.74], [7.5, 1.72, 10.74], [5.05, 5.03, 11.23], [6.48, 1.19, 11.23], [5.59, 5.52, 12.25], [5.94, 1.68, 12.25], [0.0, 3.84, 12.42], [3.84, 0.0, 12.42], [2.1, 2.17, 12.59], [1.74, 6.01, 12.59], [2.65, 2.65, 13.61], [1.2, 6.49, 13.61], [3.67, 2.1, 14.09], [0.17, 5.94, 14.09], [1.68, 7.52, 14.16], [2.17, 3.67, 14.16], [6.01, 3.67, 14.52], [5.52, 7.52, 14.52], [7.52, 2.1, 14.59], [4.01, 5.94, 14.59], [5.04, 6.49, 15.07], [6.49, 2.65, 15.07], [5.59, 6.01, 16.09], [5.94, 2.17, 16.09], [0.0, 0.0, 16.26], [3.84, 3.84, 16.26], [2.1, 1.68, 16.43], [1.74, 5.52, 16.43], [2.65, 1.2, 17.46], [1.2, 5.04, 17.46], [0.17, 5.59, 17.94], [3.67, 1.74, 17.94], [1.68, 4.01, 18.0], [2.17, 0.17, 18.0], [6.01, 0.17, 18.36], [5.52, 4.01, 18.36], [4.01, 5.59, 18.43], [7.52, 1.74, 18.43], [5.04, 5.04, 18.91], [6.49, 1.2, 18.91], [5.59, 5.52, 19.93], [5.94, 1.68, 19.93], [0.0, 3.84, 20.1], [3.84, 0.0, 20.1], [2.11, 2.16, 20.33], [1.73, 6.01, 20.33], [2.63, 2.64, 21.36], [1.21, 6.48, 21.36], [3.64, 2.09, 21.86], [0.2, 5.93, 21.87], [1.69, 7.5, 21.89], [2.15, 3.66, 21.89], [6.04, 3.67, 22.35], [5.49, 7.51, 22.35], [7.46, 2.04, 22.31], [4.07, 5.88, 22.31], [4.99, 6.49, 22.88], [6.53, 2.65, 22.88], [5.43, 6.09, 23.99], [6.09, 2.25, 23.99], [0.0, 7.64, 23.92], [3.84, 3.8, 23.91], [1.85, 1.98, 24.25], [2.0, 5.83, 24.26], [2.32, 1.47, 25.3], [1.53, 5.31, 25.31], [0.39, 5.64, 25.7], [3.45, 1.8, 25.7], [2.2, 4.45, 25.91], [1.64, 0.62, 25.91], [0.04, 4.57, 53.83], [5.79, 2.64, 53.34], [5.79, 2.63, 50.84], [0.03, 4.56, 49.44], [5.79, 4.56, 48.15], [0.03, 2.64, 48.15], [5.8, 2.64, 46.86], [0.03, 4.56, 45.44], [0.03, 4.56, 42.93], [5.8, 2.63, 42.44], [0.04, 4.56, 39.56], [5.8, 2.64, 39.06], [5.79, 2.64, 36.55], [0.03, 4.56, 35.14], [5.79, 4.56, 33.84], [0.03, 2.64, 33.85], [5.8, 2.64, 32.55], [7.67, 4.56, 31.18], [0.01, 4.57, 28.65], [5.8, 2.64, 28.1], [3.88, 4.57, 53.83], [1.95, 2.64, 53.34], [1.95, 2.63, 50.84], [3.87, 4.56, 49.44], [1.95, 4.56, 48.15], [3.87, 2.64, 48.15], [1.95, 2.64, 46.86], [3.87, 4.56, 45.44], [3.88, 4.56, 42.93], [1.96, 2.63, 42.44], [3.88, 4.56, 39.56], [1.95, 2.64, 39.06], [1.95, 2.64, 36.55], [3.87, 4.56, 35.14], [1.95, 4.56, 33.84], [3.87, 2.64, 33.85], [1.95, 2.64, 32.55], [3.92, 4.56, 31.21], [3.87, 4.56, 28.7], [1.95, 2.64, 28.68], [0.04, 0.72, 53.83], [5.79, 6.49, 53.34], [5.79, 6.47, 50.84], [0.03, 0.72, 49.44], [5.79, 0.72, 48.15], [0.03, 6.48, 48.15], [5.8, 6.48, 46.86], [0.03, 0.71, 45.44], [0.03, 0.71, 42.93], [5.8, 6.48, 42.44], [0.04, 0.71, 39.56], [5.8, 6.48, 39.06], [5.79, 6.48, 36.55], [0.03, 0.72, 35.14], [5.79, 0.72, 33.84], [0.03, 6.48, 33.85], [5.8, 6.48, 32.55], [7.67, 0.71, 31.21], [0.01, 0.72, 28.7], [5.79, 6.49, 28.1], [3.88, 0.72, 53.83], [1.95, 6.49, 53.34], [1.95, 6.47, 50.84], [3.87, 0.72, 49.44], [1.95, 0.72, 48.15], [3.87, 6.48, 48.15], [1.95, 6.48, 46.86], [3.87, 0.71, 45.44], [3.88, 0.71, 42.93], [1.96, 6.48, 42.44], [3.88, 0.71, 39.56], [1.95, 6.48, 39.06], [1.95, 6.48, 36.55], [3.87, 0.72, 35.14], [1.95, 0.72, 33.84], [3.87, 6.48, 33.85], [1.95, 6.48, 32.55], [3.92, 0.72, 31.19], [3.87, 0.73, 28.66], [1.96, 6.48, 28.66]], "relaxed_positions_A": [[5.63, 3.28, 6.65], [5.9, 7.11, 6.65], [7.39, 2.01, 6.88], [4.14, 5.86, 6.89], [5.25, 6.26, 7.26], [6.28, 2.42, 7.26], [5.74, 5.78, 8.35], [5.78, 1.94, 8.34], [7.62, 0.01, 8.59], [3.91, 3.85, 8.59], [2.25, 1.55, 8.56], [1.59, 5.4, 8.57], [2.69, 1.15, 9.66], [1.15, 4.99, 9.67], [0.22, 5.59, 10.23], [3.62, 1.75, 10.23], [1.66, 3.98, 10.21], [2.17, 0.14, 10.21], [5.99, 0.17, 10.7], [5.53, 4.0, 10.7], [4.03, 5.57, 10.74], [7.5, 1.72, 10.74], [5.05, 5.03, 11.23], [6.48, 1.19, 11.23], [5.59, 5.52, 12.25], [5.94, 1.68, 12.25], [0.0, 3.84, 12.42], [3.84, 0.0, 12.42], [2.1, 2.17, 12.59], [1.74, 6.01, 12.59], [2.65, 2.65, 13.61], [1.2, 6.49, 13.61], [3.67, 2.1, 14.09], [0.17, 5.94, 14.09], [1.68, 7.52, 14.16], [2.17, 3.67, 14.16], [6.01, 3.67, 14.52], [5.52, 7.52, 14.52], [7.52, 2.1, 14.59], [4.01, 5.94, 14.59], [5.04, 6.49, 15.07], [6.49, 2.65, 15.07], [5.59, 6.01, 16.09], [5.94, 2.17, 16.09], [0.0, 0.0, 16.26], [3.84, 3.84, 16.26], [2.1, 1.68, 16.43], [1.74, 5.52, 16.43], [2.65, 1.2, 17.46], [1.2, 5.04, 17.46], [0.17, 5.59, 17.94], [3.67, 1.74, 17.94], [1.68, 4.01, 18.0], [2.17, 0.17, 18.0], [6.01, 0.17, 18.36], [5.52, 4.01, 18.36], [4.01, 5.59, 18.43], [7.52, 1.74, 18.43], [5.04, 5.04, 18.91], [6.49, 1.2, 18.91], [5.59, 5.52, 19.93], [5.94, 1.68, 19.93], [0.0, 3.84, 20.1], [3.84, 0.0, 20.1], [2.11, 2.17, 20.29], [1.74, 6.01, 20.29], [2.65, 2.65, 21.31], [1.2, 6.49, 21.31], [3.66, 2.1, 21.8], [0.19, 5.94, 21.81], [1.68, 7.52, 21.84], [2.17, 3.69, 21.83], [6.04, 3.7, 22.27], [5.49, 7.54, 22.27], [7.48, 2.08, 22.24], [4.05, 5.93, 22.24], [4.99, 6.52, 22.81], [6.54, 2.68, 22.8], [5.44, 6.1, 23.9], [6.08, 2.26, 23.9], [0.01, 7.68, 23.92], [3.83, 3.83, 23.92], [1.87, 1.96, 24.14], [1.98, 5.81, 24.15], [2.4, 1.43, 25.17], [1.44, 5.27, 25.17], [0.31, 5.62, 25.53], [3.53, 1.77, 25.53], [2.08, 4.39, 25.77], [1.75, 0.56, 25.78], [0.03, 4.52, 53.93], [5.78, 2.6, 53.44], [5.78, 2.59, 50.93], [0.02, 4.52, 49.54], [5.78, 4.52, 48.24], [0.02, 2.6, 48.24], [5.79, 2.6, 46.95], [0.02, 4.52, 45.54], [0.02, 4.51, 43.02], [5.79, 2.59, 42.53], [0.03, 4.51, 39.65], [5.79, 2.59, 39.16], [5.78, 2.6, 36.65], [0.02, 4.52, 35.23], [5.78, 4.52, 33.94], [0.02, 2.6, 33.94], [5.79, 2.6, 32.65], [7.67, 4.51, 31.23], [0.01, 4.5, 28.72], [5.8, 2.58, 28.08], [3.87, 4.52, 53.93], [1.94, 2.6, 53.44], [1.94, 2.59, 50.93], [3.86, 4.52, 49.54], [1.94, 4.52, 48.24], [3.86, 2.6, 48.24], [1.94, 2.6, 46.95], [3.86, 4.52, 45.54], [3.87, 4.51, 43.02], [1.95, 2.59, 42.53], [3.87, 4.51, 39.65], [1.94, 2.59, 39.16], [1.94, 2.6, 36.65], [3.86, 4.52, 35.23], [1.94, 4.52, 33.94], [3.86, 2.6, 33.94], [1.94, 2.6, 32.65], [3.89, 4.51, 31.26], [3.86, 4.5, 28.77], [1.93, 2.57, 28.45], [0.03, 0.68, 53.93], [5.78, 6.44, 53.44], [5.78, 6.43, 50.93], [0.02, 0.67, 49.54], [5.78, 0.67, 48.24], [0.02, 6.44, 48.24], [5.79, 6.44, 46.95], [0.02, 0.67, 45.54], [0.02, 0.67, 43.02], [5.79, 6.43, 42.53], [0.03, 0.67, 39.65], [5.79, 6.44, 39.16], [5.78, 6.44, 36.65], [0.02, 0.67, 35.23], [5.78, 0.67, 33.94], [0.02, 6.44, 33.94], [5.79, 6.44, 32.65], [7.68, 0.67, 31.26], [0.02, 0.66, 28.77], [5.77, 6.42, 28.08], [3.87, 0.68, 53.93], [1.94, 6.44, 53.44], [1.94, 6.43, 50.93], [3.86, 0.67, 49.54], [1.94, 0.67, 48.24], [3.86, 6.44, 48.24], [1.94, 6.44, 46.95], [3.86, 0.67, 45.54], [3.87, 0.67, 43.02], [1.95, 6.43, 42.53], [3.87, 0.67, 39.65], [1.94, 6.44, 39.16], [1.94, 6.44, 36.65], [3.86, 0.67, 35.23], [1.94, 0.67, 33.94], [3.86, 6.44, 33.94], [1.94, 6.44, 32.65], [3.9, 0.67, 31.23], [3.87, 0.66, 28.72], [1.95, 6.41, 28.44]], "largest_force_eV_per_A": 0.15}, "notes_on_the_results": {"warnings": ["The comparison with measurements had no search of the whole zone, and took every spin–orbit shift from r²SCAN, so it doesn't test how the edges of Bi₂OS₂ are found here."]}, "run_times": ["structure search with the learned potential PET-MAD and D3 (170 atoms): 546 s on 16 vCPUs (AMD EPYC).", "r²SCAN+rVV10 potentials and edges of a bulk crystal in our DFT code, 2 runs (10 to 36 atoms): 5 to 6 s each on 16 vCPUs (AMD EPYC).", "HSE06 band edges of a bulk crystal in our DFT code (36 atoms): 16 s on 60 vCPUs (AMD EPYC).", "HSE06 band edges of a bulk crystal in our DFT code (10 atoms): 9 s on 16 vCPUs (AMD EPYC).", "r²SCAN+rVV10 relaxation of a slab in our DFT code, 3 runs (80 to 170 atoms): 52 to 966 s each on 16 vCPUs (AMD EPYC, Intel Xeon).", "r²SCAN+rVV10 single point of a slab in our DFT code, 3 runs (80 to 170 atoms): 46 to 333 s each on 16 vCPUs (AMD EPYC, Intel Xeon).", "HSE06 band edges of SrN₂O₆, at listed points and over the zone, in our DFT code (36 atoms): 21 s on 16 vCPUs (AMD EPYC).", "HSE06 band edges of Bi₂OS₂, at listed points and over the zone, in our DFT code (10 atoms): 23 s on 16 vCPUs (Intel Xeon).", "HSE06 band edges of Bi₂OS₂ over the zone, without and with spin–orbit coupling, each started from r²SCAN, in our DFT code (10 atoms): 63 s on 16 vCPUs (Intel Xeon)."]}